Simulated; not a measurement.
{"formula": "Pb(NH3)2Br2", "space_group": "C2/m", "property": "orbital make-up of the electronic states", "method": {"name": "r²SCAN+rVV10, with Löwdin's projections of the states", "program": "our DFT code", "known_error": "In our tests on 61 crystals, our DFT code and VASP agreed within 0.05 eV on a centre and 1 point on a share nine times in ten, but another choice of orbitals often changes a share by 10 to 60% of itself, and typically moves a centre by 0.1 eV, or by 0.3 for an early metal's d and 0.7 for a metal's p."}, "notes": ["Our DFT code projects the states on free atoms' orbitals, made orthogonal by Löwdin's method, and our own script averages over energy, so counts and shares are approximate.", "A shell's centre is the mean energy of the middle 80% of its filled states, over all its element's atoms, and its marks are the means around their 10% and 90% points. Its count includes its share of the bonds, so a formally empty shell has one too.", "What a shell has below the lowest energy that is counted, as in the 2s bands of N, O and F, is left out, so its count can be short.", "Energies are from the valence-band top, and states are counted down to −12 eV, or −17 for Pb 6s. A shell may have gaps between its marks, so its centre is a mean and needn't be a level. Weight in a distant band can pull a mark far out, and the centre too.", "The shares of the highest filled and the lowest empty state are means over any states that are degenerate with them. Those within 0.3 eV can differ, since a flatter band nearby can outweigh that state.", "The rest of the states lies in shells that aren't named, such as most elements' outer s, or in no orbital, as between the atoms.", "These states are calculated without spin–orbit coupling, which would split Br 4p and Pb 6p.", "The remaining notes are on the crystal's structure and ground state.", "Without spin–orbit coupling, the gap in r²SCAN+rVV10 of a halide of Tl or Pb is typically about 10% too narrow.", "With spin–orbit coupling a gap in r²SCAN+rVV10 is usually too narrow, so it needn't be nearer the real one than the gap without."], "structure": {"cell": {"a": 13.657, "b": 4.434, "c": 6.071, "beta": 97.42}, "sites": [["Pb", "2a", 0, 0, 0], ["N", "4i", 0.1381, 0, 0.349], ["H", "4i", 0.2048, 0, 0.2908], ["H", "8j", 0.1353, 0.1832, 0.449], ["Br", "4i", 0.3835, 0, 0.1882]], "relaxed_in": "r²SCAN+rVV10", "starting_structure": "a guess, made by putting other elements into another crystal's structure, and relaxing or resizing it with learned potentials"}, "values": {"filled_shells": {"Pb 6s": {"electrons_per_atom": 2.0, "centre_eV": -6.04, "lower_mark_eV": -7.2, "upper_mark_eV": -0.2}, "Pb 6p": {"electrons_per_atom": 1.1, "centre_eV": -2.54, "lower_mark_eV": -3.0, "upper_mark_eV": -1.8}, "N 2p": {"electrons_per_atom": 4.3, "centre_eV": -5.12, "lower_mark_eV": -6.8, "upper_mark_eV": -1.2}, "H 1s": {"electrons_per_atom": 0.5, "centre_eV": -6.61, "lower_mark_eV": -6.8, "upper_mark_eV": -5.6}, "Br 4p": {"electrons_per_atom": 5.5, "centre_eV": -1.6, "lower_mark_eV": -2.7, "upper_mark_eV": -0.7}}, "shares_within_0.3_eV_of_the_valence_band_top_percent": {"Br 4p": 50, "N 2p": 26, "Pb 6s": 20, "the rest": 3}, "shares_within_0.3_eV_of_the_conduction_band_bottom_percent": {"Pb 6p": 77, "Br 4p": 6, "H 1s": 4, "N 2p": 1, "the rest": 12}, "shares_of_the_highest_filled_state_percent": {"Br 4p": 45, "N 2p": 31, "Pb 6s": 21, "the rest": 3}, "shares_of_the_lowest_empty_state_percent": {"Pb 6p": 76, "H 1s": 7, "Br 4p": 3, "the rest": 14}}, "ground_state": {"method": "r²SCAN+rVV10", "program": "our DFT code", "energy_above_hull_meV_per_atom": 0, "magnetic_order": "none"}, "run_times": {"this_property": ["Our DFT code, r²SCAN+rVV10 single point with density of states (11 atoms, 144 k-points, 1,521-point k-mesh for the density of states): 30 s on 16 vCPUs (Intel Xeon)."]}}